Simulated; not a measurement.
{"material": "Fm-3m ZrN(100) on Pca2₁ HfO₂(100)", "family": "metals on semiconductors and insulators", "design": {"substrate": "HfO2 Pca2_1", "film": "ZrN", "fit": 1}, "method": "One abrupt interface between two stoichiometric slabs in vacuum, at 0 K, with the film strained to the substrate. Indices are on the axes of each space group's standard setting. Each crystal was relaxed beforehand in r²SCAN+rVV10 in VASP. The learned potential PET-MAD ranked its faces and endings, and with D3 chose the arrangement, and but for magnetic metals and some other magnets set the film's thinning and inner displacements and each slab's far face, which DFT holds as they are. r²SCAN+rVV10 in our DFT code (PAW, 480 eV, dipole correction) relaxed up to 6 Å on each side of the interface, and the same atoms of each slab alone, for up to three pairs of endings. The values are those of the pair with the highest work of separation less the cost of its two cuts, which is the potential's less what the bare slabs gain in DFT. Band edges are those of the unstrained bulk crystals in HSE06, plus any spin–orbit shift from r²SCAN in VASP, lined up by the atoms' potentials in each slab's middle, and followed to the interface along any field there.", "check_against_measurements": {"summary": "The barriers were compared with published measurements on 249 pairs, whatever face was measured and with a pair's two barriers related by its measured gap, and were 0.45 eV off for electrons and 0.53 for holes (root mean square), with the largest misses on wide gaps. Their differences between two substrates under one metal beat predicting none, though for electrons only narrowly without the gaps of over 5 eV, but those between two metals on one substrate didn't: they were 0.44 eV off against 0.38, though 70% of those measured at 0.2 eV or more had the right sign. The works were compared with those of 62 pairs, mostly from liquid drops on ceramics or glass and then raised by 28% (the median by which the solid metals' calculated surface energies exceed their liquids' measured surface tensions), and were 0.76 J/m² too high on average, most of all on nitrides, SiC and diamond, and their differences were worse than predicting none (1.04 against 0.54 J/m²). The dipole is unchecked. Where two metals' barriers were calculated to differ by 0.65 eV or more, the measured difference was typically a third of that, so a ranking of metals is the calculation's, and may not hold in real contacts. The 25 electron barriers that were calculated at 0.6 eV or less, with 1.5 eV or more for holes, were 0.5 eV too low on average. About a fifth of the library was added after this comparison: most of its magnets, ordered alloys and semimetals, every crystal of over 24 atoms, and those with Pr, Nd or a noble gas. Eleven electron barriers with those metals, seven of them Cr's, were then 0.77 eV off, or 0.43 without Cr on BN, which was 2.2 eV too low. Three more were stopped unfinished.", "properties": {"electron barrier": {"bar": "missed, with an error in a change of substrate of 0.63 eV, against a bar of 0.40 and 1.31 for predicting no change", "least_change_taken_as_resolved": "0.65 eV"}, "hole barrier": {"bar": "missed, with an error in a change of substrate of 0.80 eV, against a bar of 0.40 and 1.71 for predicting no change", "least_change_taken_as_resolved": "0.8 eV"}}, "failed": {"a barrier's change between two metals on one substrate": "an error of 0.44 eV, against a bar of 0.40 and 0.38 for predicting no change", "work of separation": "an error in a change of 1.04 J/m², against a bar of 0.45 and 0.54 for predicting no change"}}, "known_limit": "Against measurements of liquid metals on crystals with a gap, this method's works of separation did worse than predicting no change. They are those of ideal, clean faces, and can be many times the measured ones, above all on diamond, SiC and nitrides.", "warnings": ["Nothing tests how far the two crystals would react in time, or whether this interface could be grown. Other faces, endings or oxygen contents can give very different values."], "caution": "Some of these results are doubtful; see the notes after them.", "substrate": {"formula": "HfO2", "space_group": "Pca2_1", "lattice_lengths_A": [5.223, 5.015, 5.037], "face": "(100)", "cells_in_the_ending": 1, "outer_planes_before_relaxing": "O, O at 0.5 Å, Hf at 1.1 Å, Hf at 1.4 Å (the cut goes through a plane of O₂, and leaves it partly filled, with O)", "on_the_relaxed_bare_face": "each element's outermost atom lies at a depth of 0.0 Å for O and 0.9 Å for Hf", "hse06_gap_eV": 6.04, "r2scan_rvv10_gap_without_spin_orbit_coupling_eV": 4.95, "spin_orbit_coupling_included": true, "bare_ionisation_energy_eV": 8.76, "bare_electron_affinity_eV": 2.72}, "film": {"formula": "ZrN", "space_group": "Fm-3m", "lattice_lengths_A": [4.58, 4.58, 4.58], "face": "(100)", "cells_in_the_ending": 1, "outer_planes_before_relaxing": "ZrN, ZrN at 2.3 Å", "on_the_relaxed_bare_face": "each element's outermost atom lies at a depth of 0.0 Å for N and 0.2 Å for Zr", "note": "The lattice lengths are the unstrained crystal's, and the bare levels the strained film's.", "bare_work_function_eV": 2.09}, "fit": "5 cells of ZrN(100) on 2 of HfO₂(100), with [01-3] along [011], in 50.5 Å² and 144 atoms; the film is strained by −1.6% and −2.1% in the plane and +0.8% along its normal", "values": {"electron_barrier_eV": 1.19, "hole_barrier_eV": 4.86, "work_of_separation_J_per_m2": 1.99, "shortest_distance_across_A": 2.12, "interface_dipole_eV": -1.81}, "standard_errors": {}, "definitions": {"electron_barrier_eV": "The substrate's conduction edge less the Fermi level.", "hole_barrier_eV": "The Fermi level less the substrate's valence edge.", "work_of_separation_J_per_m2": "The energy to part the interface into two relaxed slabs, with the film still strained.", "shortest_distance_across_A": "The shortest distance between an atom of the substrate and one of the film.", "interface_dipole_eV": "How far joining raises the film's levels against the substrate's, from where a common vacuum level puts them."}, "search": ["the learned potential PET-MAD, with D3's dispersion, relaxed 32 placings, and has a work of separation of 2.09 J/m² for this one", "HfO₂ ends, before relaxing and in one cell of its face, in O, O at 0.5 Å, Hf at 1.1 Å, Hf at 1.4 Å (the cut goes through a plane of O₂, and leaves it partly filled, with O)", "ZrN ends, before relaxing and in one cell of its face, in ZrN, ZrN at 2.3 Å"], "other_endings": [], "bonding": "shortest distance across 2.12 Å (Zr–O, the film's atom first); contacts within 1.17 times their covalent radii and 0.7 Å of both atoms' shortest: Zr–O 9.9 per nm² at 2.12–2.32 Å, N–Hf 5.9 per nm² at 2.21–2.66 Å", "structure": {"cell_A": [[5.015, 5.037, 0.0], [-5.015, 5.037, 0.0], [0.0, 0.0, 44.8]], "symbols": "O O Hf Hf O O O O Hf Hf O O O O Hf Hf O O O O Hf Hf O O O O Hf Hf O O O O Hf Hf O O O O Hf Hf O O O O Hf Hf O O O O Hf Hf O O O O Hf Hf O O O O Hf Hf O O O O Hf Hf O O O O Hf Hf O O O O Hf Hf O O Zr N Zr N Zr N Zr N Zr N Zr N Zr N Zr N Zr N Zr N Zr N Zr N Zr N Zr N Zr N Zr N Zr N Zr N Zr N Zr N Zr N Zr N Zr N Zr N Zr N Zr N Zr N Zr N Zr N Zr N", "substrate_atoms": 84, "positions_from_the_learned_potential_A": [[0.01, 8.85, 6.73], [-2.55, 6.16, 6.92], [1.2, 2.53, 7.66], [-1.22, 4.99, 7.85], [2.72, 3.43, 8.53], [0.08, 1.29, 8.78], [0.11, 3.79, 9.32], [-2.28, 5.88, 9.66], [-1.2, 7.55, 10.25], [-3.84, 5.01, 10.58], [2.18, 3.27, 11.15], [-0.18, 6.3, 11.57], [-0.19, 8.81, 11.88], [-2.87, 5.73, 12.37], [1.17, 2.52, 12.88], [-1.17, 5.04, 13.23], [2.87, 3.21, 13.74], [0.2, 1.26, 14.28], [0.2, 3.78, 14.44], [-2.15, 5.73, 14.98], [-1.17, 7.56, 15.5], [-3.85, 5.04, 15.84], [2.15, 3.21, 16.36], [-0.2, 6.3, 16.89], [-0.2, 8.82, 17.05], [-2.87, 5.73, 17.59], [1.17, 2.52, 18.11], [-1.17, 5.04, 18.45], [2.87, 3.21, 18.97], [0.17, 1.25, 19.47], [0.25, 3.76, 19.72], [-2.19, 5.8, 20.34], [-1.16, 7.57, 20.71], [-3.94, 5.02, 20.94], [2.35, 3.38, 21.86], [-0.14, 6.3, 22.16], [-0.17, 8.85, 22.27], [-2.81, 6.46, 24.09], [0.25, 2.26, 23.82], [-0.98, 5.32, 23.89], [1.08, 4.14, 24.35], [4.31, 5.53, 24.4], [0.01, 3.82, 6.73], [2.46, 6.16, 6.92], [1.2, 7.57, 7.66], [3.79, 4.99, 7.85], [-2.29, 3.43, 8.53], [0.08, 6.32, 8.78], [0.11, 8.83, 9.32], [2.74, 5.88, 9.66], [-1.2, 2.52, 10.25], [1.18, 5.01, 10.58], [-2.84, 3.27, 11.15], [-0.18, 1.26, 11.57], [-0.19, 3.77, 11.88], [2.15, 5.73, 12.37], [1.17, 7.56, 12.88], [3.85, 5.04, 13.23], [-2.15, 3.21, 13.74], [0.2, 6.3, 14.28], [0.2, 8.82, 14.44], [2.87, 5.73, 14.98], [-1.17, 2.52, 15.5], [1.17, 5.04, 15.84], [-2.87, 3.21, 16.36], [-0.2, 1.26, 16.89], [-0.2, 3.78, 17.05], [2.15, 5.73, 17.59], [1.17, 7.56, 18.11], [3.85, 5.04, 18.45], [-2.15, 3.21, 18.97], [0.17, 6.29, 19.55], [0.19, 8.8, 19.64], [2.86, 5.75, 20.25], [-1.12, 2.53, 20.72], [1.17, 5.01, 21.13], [-2.83, 3.36, 21.57], [0.16, 1.41, 22.0], [-0.36, 3.81, 22.35], [2.28, 5.84, 22.83], [1.41, 7.59, 23.22], [3.2, 4.04, 23.67], [-1.95, 3.41, 24.26], [-0.27, 7.42, 24.38], [3.1, 3.4, 37.85], [1.1, 4.4, 38.07], [4.11, 5.41, 35.65], [3.1, 3.4, 35.68], [3.1, 3.4, 33.36], [0.09, 7.43, 33.36], [4.11, 5.41, 31.05], [3.1, 3.4, 31.05], [3.1, 3.39, 28.75], [4.11, 5.41, 28.78], [4.13, 5.43, 26.52], [3.1, 3.44, 26.34], [0.09, 2.39, 37.85], [-1.91, 3.4, 38.07], [1.1, 4.4, 35.65], [0.09, 2.39, 35.68], [0.09, 2.39, 33.36], [-2.91, 6.42, 33.36], [1.1, 4.4, 31.05], [0.09, 2.39, 31.05], [0.1, 2.39, 28.73], [1.1, 4.4, 28.76], [1.12, 4.41, 26.48], [0.11, 2.38, 26.32], [-0.91, 5.41, 37.85], [-2.92, 6.42, 38.07], [0.1, 7.43, 35.65], [-0.91, 5.41, 35.68], [-0.91, 5.41, 33.36], [1.1, 4.4, 33.36], [0.09, 7.43, 31.05], [-0.91, 5.41, 31.05], [-0.92, 5.41, 28.72], [0.09, 7.43, 28.77], [0.08, 7.45, 26.5], [-0.91, 5.38, 26.17], [-3.92, 4.4, 37.85], [4.1, 5.41, 38.07], [-2.91, 6.42, 35.65], [-3.92, 4.4, 35.68], [-3.92, 4.4, 33.36], [-1.91, 3.4, 33.36], [-2.91, 6.42, 31.05], [-3.92, 4.4, 31.05], [-3.91, 4.41, 28.77], [-2.92, 6.42, 28.74], [-2.9, 6.4, 26.45], [-3.91, 4.39, 26.48], [2.1, 6.42, 37.85], [0.09, 7.43, 38.07], [-1.91, 3.4, 35.65], [2.1, 6.42, 35.68], [2.1, 6.42, 33.36], [4.11, 5.41, 33.36], [-1.91, 3.4, 31.05], [2.1, 6.42, 31.05], [2.09, 6.42, 28.77], [-1.91, 3.39, 28.75], [-1.96, 3.36, 26.47], [2.08, 6.42, 26.42]], "relaxed_positions_A": [[0.01, 8.85, 6.73], [-2.55, 6.16, 6.92], [1.2, 2.53, 7.66], [-1.22, 4.99, 7.85], [2.72, 3.43, 8.53], [0.08, 1.29, 8.78], [0.11, 3.79, 9.32], [-2.28, 5.88, 9.66], [-1.2, 7.55, 10.25], [-3.84, 5.01, 10.58], [2.18, 3.27, 11.15], [-0.18, 6.3, 11.57], [-0.19, 8.81, 11.88], [-2.87, 5.73, 12.37], [1.17, 2.52, 12.88], [-1.17, 5.04, 13.23], [2.87, 3.21, 13.74], [0.2, 1.26, 14.28], [0.2, 3.78, 14.44], [-2.15, 5.73, 14.98], [-1.17, 7.56, 15.5], [-3.85, 5.04, 15.84], [2.15, 3.21, 16.36], [-0.2, 6.3, 16.89], [-0.2, 8.82, 17.05], [-2.87, 5.73, 17.59], [1.17, 2.52, 18.11], [-1.17, 5.04, 18.45], [2.87, 3.21, 18.97], [0.19, 1.24, 19.44], [0.25, 3.76, 19.69], [-2.16, 5.78, 20.3], [-1.12, 7.55, 20.73], [-3.91, 5.01, 20.94], [2.37, 3.35, 21.84], [-0.1, 6.3, 22.11], [-0.15, 8.85, 22.24], [-2.82, 6.47, 24.05], [0.26, 2.26, 23.84], [-0.98, 5.33, 23.94], [1.1, 4.15, 24.29], [4.33, 5.5, 24.36], [0.01, 3.82, 6.73], [2.46, 6.16, 6.92], [1.2, 7.57, 7.66], [3.79, 4.99, 7.85], [-2.29, 3.43, 8.53], [0.08, 6.32, 8.78], [0.11, 8.83, 9.32], [2.74, 5.88, 9.66], [-1.2, 2.52, 10.25], [1.18, 5.01, 10.58], [-2.84, 3.27, 11.15], [-0.18, 1.26, 11.57], [-0.19, 3.77, 11.88], [2.15, 5.73, 12.37], [1.17, 7.56, 12.88], [3.85, 5.04, 13.23], [-2.15, 3.21, 13.74], [0.2, 6.3, 14.28], [0.2, 8.82, 14.44], [2.87, 5.73, 14.98], [-1.17, 2.52, 15.5], [1.17, 5.04, 15.84], [-2.87, 3.21, 16.36], [-0.2, 1.26, 16.89], [-0.2, 3.78, 17.05], [2.15, 5.73, 17.59], [1.17, 7.56, 18.11], [3.85, 5.04, 18.45], [-2.15, 3.21, 18.97], [0.19, 6.29, 19.5], [0.2, 8.81, 19.62], [2.88, 5.72, 20.22], [-1.09, 2.52, 20.75], [1.19, 4.97, 21.16], [-2.82, 3.33, 21.53], [0.19, 1.39, 21.98], [-0.34, 3.8, 22.29], [2.31, 5.84, 22.8], [1.44, 7.58, 23.21], [3.22, 3.99, 23.69], [-1.95, 3.41, 24.21], [-0.27, 7.43, 24.32], [3.09, 3.41, 37.82], [1.08, 4.41, 38.04], [4.09, 5.42, 35.62], [3.09, 3.41, 35.65], [3.09, 3.41, 33.33], [0.08, 7.44, 33.33], [4.09, 5.42, 31.02], [3.09, 3.41, 31.02], [3.09, 3.42, 28.72], [4.1, 5.43, 28.72], [4.11, 5.44, 26.46], [3.09, 3.44, 26.29], [0.08, 2.4, 37.82], [-1.93, 3.41, 38.04], [1.08, 4.41, 35.62], [0.08, 2.4, 35.65], [0.08, 2.4, 33.33], [-2.93, 6.43, 33.33], [1.08, 4.41, 31.02], [0.08, 2.4, 31.02], [0.09, 2.4, 28.69], [1.08, 4.41, 28.7], [1.12, 4.44, 26.39], [0.09, 2.39, 26.27], [-0.92, 5.42, 37.82], [-2.93, 6.43, 38.04], [0.08, 7.44, 35.62], [-0.93, 5.42, 35.65], [-0.92, 5.42, 33.33], [1.08, 4.41, 33.33], [0.08, 7.44, 31.02], [-0.92, 5.42, 31.02], [-0.94, 5.42, 28.61], [0.08, 7.44, 28.73], [0.08, 7.46, 26.45], [-0.91, 5.38, 26.16], [-3.93, 4.41, 37.82], [4.09, 5.42, 38.04], [-2.93, 6.43, 35.62], [-3.93, 4.41, 35.65], [-3.93, 4.41, 33.33], [-1.93, 3.41, 33.33], [-2.93, 6.43, 31.02], [-3.93, 4.41, 31.02], [-3.92, 4.41, 28.74], [-2.93, 6.43, 28.71], [-2.9, 6.4, 26.37], [-3.92, 4.41, 26.47], [2.08, 6.43, 37.82], [0.08, 7.44, 38.04], [-1.93, 3.41, 35.62], [2.08, 6.43, 35.65], [2.08, 6.43, 33.33], [4.09, 5.42, 33.33], [-1.93, 3.41, 31.02], [2.08, 6.43, 31.02], [2.08, 6.43, 28.73], [-1.93, 3.4, 28.71], [-1.97, 3.38, 26.41], [2.08, 6.42, 26.41]], "largest_force_eV_per_A": 0.063}, "notes_on_the_results": {"warnings": ["HfO₂'s bare levels, and so the dipole, are those of its partly filled plane, and may be far from a real surface's. So may the line-up, where the crystals hardly bond.", "The joined cell has rearranged, moving an atom of O in HfO₂ by 2.0 Å, and another search could end elsewhere."]}, "run_times": ["structure search with the learned potential PET-MAD and D3 (144 atoms): 279 s on 16 vCPUs (Intel Xeon).", "r²SCAN+rVV10 potentials and edges of a bulk crystal in our DFT code (12 atoms): 10 s on 16 vCPUs (Intel Xeon).", "HSE06 band edges of a bulk crystal in our DFT code (12 atoms): 11 s on 16 vCPUs (AMD EPYC).", "r²SCAN+rVV10 relaxation of a slab in our DFT code, 3 runs (60 to 144 atoms): 41 to 452 s each on 16 vCPUs (AMD EPYC, Intel Xeon).", "r²SCAN+rVV10 single point of a slab in our DFT code (144 atoms): 252 s on 60 vCPUs (AMD EPYC).", "r²SCAN+rVV10 single point of a slab in our DFT code, 2 runs (60 to 84 atoms): 57 to 142 s each on 16 vCPUs (AMD EPYC)."]}